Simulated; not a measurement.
{"reaction": "SiF4 + SiCl3 → SiF3 + SiCl3F", "what": "Abstraction in the gas: SiCl3 takes F from Si.", "about": "One reaction of two uncharged molecules in the gas. The first is a precursor for atomic layer or chemical vapour deposition, a fragment of one or the product of its earlier exchanges, and the other a co-reactant, etchant, by-product or radical that it may meet. Such reactions run where doses overlap, and are only analogues of those on a surface. The reaction was listed by rule, so the same pair may react faster in another way, and its molecules may never have been made. Each is taken as a monomer, though some, such as BH3 and many of Al's, dimerise. Formulas show which atoms are joined, and no multiple bonds.", "method": {"program": "PySCF 2.15.1, in Gaussian basis sets with density fitting. Elements beyond Kr have scalar-relativistic core potentials, and lighter ones no relativity.", "search": "The learned potential OrbMol-v2 searched each molecule's shapes, conformers and spins. It sought the path from random guesses with the bonds half made, and by drawing the free molecules together, and followed each saddle down on both sides. Isomers of one complex are taken to interconvert freely.", "structures": "The lowest few forms of each molecule and the lowest path's saddles were relaxed in ωB97X-D3(BJ), in def2-TZVP with def2-SVP on C and H. So were that path's intermediates, and the reactants' complex and the deepest one where the potential binds them by over 34 kJ/mol, in one whole spin. That functional also gave the harmonic vibrations (by finite differences), the dipoles, the Mayer bond orders and the Hirshfeld charges, whose free atoms are spherical, spin-restricted Hartree–Fock ones.", "energies": "Single points on those structures in def2-TZVPD, with no counterpoise correction. ωB97M-V is the main method, and each molecule has the spin that is lowest in it. Open shells are unrestricted, and so is a singlet saddle, pair's complex or molecule with a partly filled d shell, where ωB97X-D3(BJ) finds that lower. Those states were tested for stability only in that functional, from which the others start. The d⁰ molecules of Cr, Ru and Os were tested too, unless a doubt says otherwise, but are taken as open shells only where all four functionals prefer that by 8 kJ/mol or more, since exact exchange favours it. Other singlet molecules are restricted and untested. r²SCAN has no exact exchange, and usually puts barriers too low. Spin–orbit coupling is left out, but for the levels of free O, OH and halogen atoms, which are from separate first-order PBE0 runs in our DFT code.", "CCSD(T)": "On restricted Hartree–Fock orbitals with a frozen core, in def2-TZVPP, plus MP2's change on going to def2-QZVPP. It isn't extrapolated to a complete basis. Transition metals' outer s and p shells, and the d shells of Ga to Br and In to I, are correlated in these valence bases with no counterpoise correction, which overbinds their saddles and complexes (by up to 26 kJ/mol, or 39%, in a few tests in MP2).", "thermal_terms": "Ideal gases at 1 bar, of rigid rotors with unscaled harmonic vibrations, each in one conformer. The entropy of modes under about 100 cm⁻¹ is damped by Grimme's formula. All the methods share these terms.", "rates": "Transition-state theory from the free reactants over each saddle, with Eckart's tunnelling. That is in series with their meeting, as hard spheres 5 Å across, and with the products' parting, by detailed balance with such a meeting (or for a single product, with its falling apart at kT/h). They're forward rates, in the limit of high pressure, with any complex in a steady state. An error of 10 kJ/mol changes one eightfold at 300 °C. The shared entropies' error can be tenfold too, and isn't in the spread."}, "known_errors": ["Against measurements on small molecules, ωB97M-V missed three of our five marks. Its reaction enthalpies are off by 7 kJ/mol on average (8%) in 27 cases with no transition metal, which passed, and by 20 (24%) in 14 with one, which missed. Its 16 rates of abstraction are off threefold on average, which passed. Its 12 other rates are off twentyfold, and their changes between like cases by 106%, which missed. The worst are its only two of transition metals: Ti(NMe2)4 with NH3 is ten million times too slow, for no known reason, and Fe(CO)4 with H2, which changes spin, 20,000 times too fast. Its 20 activation energies are off by 7 kJ/mol (42%), which missed. In that order CCSD(T), which lacks that Ti case, is off by 6%, 16%, elevenfold, eightfold and 21%. Four more cases have no calculated rate. Nearly all the rates are of silanes and germanes, and none is of Mo, W, Ru, Rh or Ir, nor of an exchange between centres, a silylation, an addition to an oxo or a transfer of O.", "In 47 random cases with a rate, most of them small, a separate search from other random starts gave one over ten times higher in 1 (2%), by 300,000 times, and over ten times lower in 2.", "DFT refines only the potential's lowest saddle for a stage, unless that fails. "], "molecules": {"SiF4": {"spin": "singlet", "reacting_bonds": ["Si–F 1.57 Å, order 1.20"], "charges_e": ["Si +0.69"], "dipole_D": 0.0, "symmetry_number": 12}, "SiCl3": {"spin": "doublet", "dipole_D": 0.59, "symmetry_number": 3}, "SiF3": {"spin": "doublet", "dipole_D": 1.17, "symmetry_number": 3}, "SiCl3F": {"spin": "singlet", "reacting_bonds": ["Si–F 1.58 Å, order 1.18"], "charges_e": ["Si +0.42"], "dipole_D": 0.54, "symmetry_number": 3}}, "reaction_enthalpy_at_298_K_kJ_mol": {"ωB97M-V": 36.7, "PW6B95-D3(BJ)": 40.8, "PBE0-D3(BJ)": 39.6, "r²SCAN-D4": 39.6, "CCSD(T)": 41.5, "range": "4.8 kJ/mol, 12% of their mean size", "signs": "agree"}, "of_which_zero_point_kJ_mol": -1.4, "reaction_entropy_at_298_K_J_mol_K": 10.9, "ωB97M-V_reaction_free_energy_at_1_bar_kJ_mol": {"100 °C": 32.6, "200 °C": 31.5, "300 °C": 30.4, "400 °C": 29.2}, "paths": [{"whole_spin": "doublet", "tries": 192, "path": "The lowest found. A lower one may exist.", "stages": [{"saddle_between": "the reactants' complex and the products' complex, by descents in DFT", "imaginary_mode_cm-1": "171i", "enthalpy_over_the_free_reactants_at_298_K_kJ_mol": {"ωB97M-V": 125.7, "PW6B95-D3(BJ)": 121.3, "PBE0-D3(BJ)": 118.7, "r²SCAN-D4": 114.1, "CCSD(T)": 144.2, "range": "30.1 kJ/mol, 24% of their mean size", "signs": "agree"}, "of_which_zero_point_kJ_mol": 0.2, "entropy_at_298_K_J_mol_K": -149.3, "parting": ["Si–F 1.82 Å, order 0.62"], "forming": ["Si–F 1.91 Å, order 0.53"], "other_bonds_between_the_two": ["Si–Si 2.53 Å, order 0.51"], "charge_on_the_first_reactants_atoms_e": -0.11, "spin_on_them": 0.54, "structure_Å": "F 0.00 0.00 0.00; Si -0.02 -1.49 0.52; F -1.48 -2.08 0.55; F 0.69 -2.37 -0.60; F -0.09 -1.07 2.29; Cl 1.25 -3.74 2.83; Si 1.67 -1.81 2.38; Cl 2.08 -0.77 4.06; Cl 3.36 -1.64 1.25"}]}], "rates": {"°C": [100, 200, 300, 400], "log10_rate_constant_cm3_per_molecule_and_s": {"ωB97M-V": [-31.9, -28.1, -25.6, -23.8], "PW6B95-D3(BJ)": [-31.3, -27.6, -25.2, -23.4], "PBE0-D3(BJ)": [-30.9, -27.3, -24.9, -23.2], "r²SCAN-D4": [-30.3, -26.8, -24.5, -22.9], "CCSD(T)": [-34.5, -30.1, -27.3, -25.2], "range": [4.2, 3.3, 2.8, 2.3]}, "ωB97M-V_log10_chance_per_collision": [-22.4, -18.6, -16.1, -14.4], "ωB97M-V_limited_at_300_°C_by": "a saddle", "ωB97M-V_tunnelling_factor_at_the_highest_saddle": [1.0, 1.0, 1.0, 1.0]}, "run_times": ["search over shapes, conformers and spins, with the learned potential OrbMol-v2, 4 runs (4 to 5 atoms): 10 to 20 s each on 4 vCPUs (AMD EPYC, Intel Xeon).", "ωB97X-D3(BJ) relaxations and vibrations, and single points in four functionals, in PySCF, 2 runs (5 atoms): 58 to 98 s each on 8 vCPUs (AMD EPYC).", "ωB97X-D3(BJ) relaxations and vibrations, and single points in four functionals, in PySCF, 2 runs (4 atoms): 96 to 217 s each on 4 vCPUs (AMD EPYC).", "search for a reaction's path, with the learned potential OrbMol-v2, 2 runs (9 atoms): 117 to 267 s each on 16 vCPUs (AMD EPYC).", "ωB97X-D3(BJ) saddle search and vibrations, and single points in four functionals, in PySCF (9 atoms): 1,796 s on 16 vCPUs (AMD EPYC).", "CCSD(T) in a triple-zeta basis, and MP2 in that and a quadruple-zeta one, in PySCF (9 atoms): 10,407 s on 32 vCPUs (AMD EPYC).", "CCSD(T) in a triple-zeta basis, and MP2 in that and a quadruple-zeta one, in PySCF, 4 runs (4 to 5 atoms): 86 to 302 s each on 8 vCPUs (AMD EPYC, Intel Xeon)."]}